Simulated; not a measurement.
{"series": "Thermal ALD from Co2(CO)8 and Si2Cl6 and then H2", "what_changes": "the film or its face", "about": "These values are gathered from the members' own records, and the series may have further members that aren't given here. A pair of members is compared in the methods that have both. The methods disagree on it if two put it in opposite orders, each by more than any stated margin, and it's otherwise too close to tell if one is within that margin. Signs are counted likewise. A percentage is null where the mean size is within the margin. Agreement between methods doesn't show that they're right.", "quantities": [{"quantity": "the lowest temperature at which the precursor by itself goes on depositing its metal, or a carbide, nitride, oxide or phosphide of it, in K", "methods_and_checks": ["Our own mean-field simulations of thermal ALD on one face of the film, every 25 °C from 50 to 650 °C, with rate constants from plane-wave DFT: rev-vdW-DF2's structures and vibrations, and each functional's single points. Doses are 10 Pa of the precursor for 2 s and 100 Pa of each co-reactant for 10 s. optB88-vdW is close kin to rev-vdW-DF2, and RPBE has no dispersion, which can give a molecule a false barrier to landing. The model has only the film's own surface and buries free carbon only where a quantity says so, so it can miss the decomposition that ends a real window. It assumes that by-products never return, so that an uphill cycle can run, that a dose of Si or B limits itself, and that just one layer of a compound film can react in a cycle, and mixes freely. It also assumes that H and a co-reactant's own species don't crowd the precursor's, though in DFT's layers they do. Many windows rest on that, so a note gives rev-vdW-DF2's value with shared crowding where it differs. Each cycle has its own list of steps, whose choice can change a carbon-bearing precursor's growth hundreds of times, and decide whether there is any. A full layer can jam, since a step's products need their whole size in it, which can give a false lack of growth. Growth can be very sensitive to those sizes: making one residue 7% smaller cut one cycle's a hundredfold, and giving fragments that differ only in H their own sizes, in place of one, moved some onsets by over 200 K, in several functionals alike. Growth counts as the film's where it's near its composition, the precursor doesn't go on depositing with its residues, and no one foreign solid stays favoured, with over one atom a nm² of its foreign elements on the face, through all the doses (in unlimited growth, the precursor's) of the last cycle, or of most of the last ones where they swing. One usually is after some dose, so a real film may be impure. Growth doesn't count as self-limited where a longer dose of the precursor, or of a co-reactant with Al or Zn, was found to raise the deposit steeply, to several layers. All four functionals put every checked deposition from a halide, a carbonyl or RuO4 too far uphill, by about half of its enthalpy's mean size, so a lack of growth, or etching, may be false even where they agree. This model missed our pass mark against published processes (70% of each outcome right, and temperatures within 50 K, better than guessing their median and 75% in order). So did an earlier version, whose cases guided its changes. It ran at its own doses, on flat faces, and is fitted to no case, but wasn't built blind to any. Growth counted, self-limited or not, at any temperature that the paper tried, unless one foreign solid stayed favoured. The figures are rev-vdW-DF2's. Its new cases are too few for a pass. Of 6 processes that grew the metal, it grew it in 3, but all of those are just old cases with one more dose. In 6 that grew an oxide or a nitride, it grew no metal, but nothing else either. For 7 precursors, its temperatures of decomposition were a mean 219 K from the published ones (42% of the absolute temperature; +162 K with its sign), or 120 K (23%; +40 K) if their carbon can become graphite, against 85 K for guessing their median. Many of the published ones are only upper bounds, and one is disputed. On the old cases, which are no test of the changes, it grew the metal in 19 of the 24 that did (RPBE in 4, and rev-vdW-DF2 in 2 if every adsorbate crowds every other), and wrongly in 3 of the 11 that didn't. It was off by 78 K (16%; +58 K) in 18 lowest reported temperatures of growth, against 47 K for guessing, and by 267 K (50%; +255 K) in 8 of decomposition, or 126 K (24%; +37 K) with graphite, against 86 K. Temperatures outside 50 to 650 °C count as those ends, and without graphite 9 of the 15 precursors didn't decompose below 650 °C. Most of the processes that grew the metal burn the ligands of Ru, Rh or Ir, and none confirms the model's growth from a chloride, or of a silicide or an aluminide. The model also missed our pass mark on published processes for Co, Cu, Ni, Pt, W and four nitrides, with no silicide or aluminide among them. They were listed beforehand, but the model was then changed after runs on closely related cycles, and a few weren't calculated. In rev-vdW-DF2 it grew the metal in 13 of 15 that did (7 if every adsorbate crowds every other, and 4 in RPBE), though two of those were only a Cu precursor's own decomposition. The count stayed at 13 until more of nitrogen's steps were added, which made it 14, but that came after these results had been seen, so the gain is no test. It grew the metal in just 2 of 12 more that had been set aside as poorer tests. It grew a conducting nitride in 2 of 10 that did, and only from 450 °C. Of 28 that gave an oxide, another nitride or nothing, it wrongly grew the conductor in 11 (4 with that crowding), and nothing in 14. With O₂ or O₃ as the only co-reactant, all 12 processes of Co, Cu, Ni and W really gave oxides, but it gave the metal in 7. It was off by a mean 122 K (23% of the absolute temperature; +89 K with its sign) in 11 lowest reported temperatures of growth, most of all on the nitrides, against 79 K for guessing their median. In 11 temperatures of decomposition, many only bounds and none on Cu or Ni, it was off by 264 K (51%; +264 K), or 135 K (26%; +84 K) with graphite, against 66 K. Those figures count as 650 °C the 2 that didn't grow below that, and the 7 that didn't decompose (1 with graphite)."], "members": [{"member": "CoSi(100)", "note": "Perhaps lower in RPBE. Any metal from the precursor by itself grows at this compound face's rates, though it would soon cover the face, so such growth may be false. The precursor's carbon has no sink in the model's main runs, so any that stays shuts the face, and limits the growth by assumption. A lack of deposition by the precursor alone, or a window's upper end, is therefore no sign that it's stable. In the other limit, if its carbon can also become graphite with no barrier, which may be too easy, the precursor alone first goes on depositing at 125 °C in rev-vdW-DF2. Only bare C atoms and chains become graphite, so any other fragments can jam the face, and delay that by over 100 K.", "rev-vdW-DF2": 398.0, "r²SCAN+rVV10": 398.0, "optB88-vdW": 398.0, "RPBE": 323.0}, {"member": "CoSi₂(110)", "note": "With shared crowding, 473 K. Any metal from the precursor by itself grows at this compound face's rates, though it would soon cover the face, so such growth may be false. The precursor's carbon has no sink in the model's main runs, so any that stays shuts the face, and limits the growth by assumption. A lack of deposition by the precursor alone, or a window's upper end, is therefore no sign that it's stable. In the other limit, if its carbon can also become graphite with no barrier, which may be too easy, the precursor alone first goes on depositing at 225 °C in rev-vdW-DF2. Only bare C atoms and chains become graphite, so any other fragments can jam the face, and delay that by over 100 K.", "rev-vdW-DF2": 498.0, "r²SCAN+rVV10": 448.0, "optB88-vdW": 448.0, "RPBE": 648.0}, {"member": "CoSi₂(111)", "note": "Any metal from the precursor by itself grows at this compound face's rates, though it would soon cover the face, so such growth may be false. The precursor's carbon has no sink in the model's main runs, so any that stays shuts the face, and limits the growth by assumption. A lack of deposition by the precursor alone, or a window's upper end, is therefore no sign that it's stable. In the other limit, if its carbon can also become graphite with no barrier, which may be too easy, the precursor alone first goes on depositing at 275 °C in rev-vdW-DF2. Only bare C atoms and chains become graphite, so any other fragments can jam the face, and delay that by over 100 K.", "rev-vdW-DF2": 548.0, "r²SCAN+rVV10": 473.0, "optB88-vdW": 548.0, "RPBE": 548.0}], "agreement": {"margin": 25.0, "all methods but RPBE": {"on_each_member's_sign": {"agree": 3, "disagree": 0}, "on_each_pair's_order": {"agree": 2, "disagree": 0, "too_close_to_tell": 1}}, "all methods": {"on_each_member's_sign": {"agree": 3, "disagree": 0}, "on_each_pair's_order": {"agree": 2, "disagree": 1}}, "r²SCAN+rVV10 against rev-vdW-DF2": {"on_each_member's_sign": {"agree": 3, "disagree": 0}, "on_each_pair's_order": {"agree": 2, "disagree": 0, "too_close_to_tell": 1}, "mean_difference": -41.7, "mean_absolute_difference_as_percent_of_the_mean_size": 8.7, "mean_absolute_difference_in_changes_between_members_as_percent_of_their_mean_size": 50.0}, "optB88-vdW against rev-vdW-DF2": {"on_each_member's_sign": {"agree": 3, "disagree": 0}, "on_each_pair's_order": {"agree": 3, "disagree": 0}, "mean_difference": -16.7, "mean_absolute_difference_as_percent_of_the_mean_size": 3.5, "mean_absolute_difference_in_changes_between_members_as_percent_of_their_mean_size": 33.3}, "RPBE against rev-vdW-DF2": {"on_each_member's_sign": {"agree": 3, "disagree": 0}, "on_each_pair's_order": {"agree": 2, "disagree": 1}, "mean_difference": 25.0, "mean_absolute_difference_as_percent_of_the_mean_size": 15.6, "mean_absolute_difference_in_changes_between_members_as_percent_of_their_mean_size": 150.0}}}, {"quantity": "the lowest temperature at which the precursor by itself goes on depositing if its carbon can also become graphite with no barrier, in K", "methods_and_checks": ["Our own mean-field simulations of thermal ALD on one face of the film, every 25 °C from 50 to 650 °C, with rate constants from plane-wave DFT: rev-vdW-DF2's structures and vibrations, and each functional's single points. Doses are 10 Pa of the precursor for 2 s and 100 Pa of each co-reactant for 10 s. optB88-vdW is close kin to rev-vdW-DF2, and RPBE has no dispersion, which can give a molecule a false barrier to landing. The model has only the film's own surface and buries free carbon only where a quantity says so, so it can miss the decomposition that ends a real window. It assumes that by-products never return, so that an uphill cycle can run, that a dose of Si or B limits itself, and that just one layer of a compound film can react in a cycle, and mixes freely. It also assumes that H and a co-reactant's own species don't crowd the precursor's, though in DFT's layers they do. Many windows rest on that, so a note gives rev-vdW-DF2's value with shared crowding where it differs. Each cycle has its own list of steps, whose choice can change a carbon-bearing precursor's growth hundreds of times, and decide whether there is any. A full layer can jam, since a step's products need their whole size in it, which can give a false lack of growth. Growth can be very sensitive to those sizes: making one residue 7% smaller cut one cycle's a hundredfold, and giving fragments that differ only in H their own sizes, in place of one, moved some onsets by over 200 K, in several functionals alike. Growth counts as the film's where it's near its composition, the precursor doesn't go on depositing with its residues, and no one foreign solid stays favoured, with over one atom a nm² of its foreign elements on the face, through all the doses (in unlimited growth, the precursor's) of the last cycle, or of most of the last ones where they swing. One usually is after some dose, so a real film may be impure. Growth doesn't count as self-limited where a longer dose of the precursor, or of a co-reactant with Al or Zn, was found to raise the deposit steeply, to several layers. All four functionals put every checked deposition from a halide, a carbonyl or RuO4 too far uphill, by about half of its enthalpy's mean size, so a lack of growth, or etching, may be false even where they agree. This model missed our pass mark against published processes (70% of each outcome right, and temperatures within 50 K, better than guessing their median and 75% in order). So did an earlier version, whose cases guided its changes. It ran at its own doses, on flat faces, and is fitted to no case, but wasn't built blind to any. Growth counted, self-limited or not, at any temperature that the paper tried, unless one foreign solid stayed favoured. The figures are rev-vdW-DF2's. Its new cases are too few for a pass. Of 6 processes that grew the metal, it grew it in 3, but all of those are just old cases with one more dose. In 6 that grew an oxide or a nitride, it grew no metal, but nothing else either. For 7 precursors, its temperatures of decomposition were a mean 219 K from the published ones (42% of the absolute temperature; +162 K with its sign), or 120 K (23%; +40 K) if their carbon can become graphite, against 85 K for guessing their median. Many of the published ones are only upper bounds, and one is disputed. On the old cases, which are no test of the changes, it grew the metal in 19 of the 24 that did (RPBE in 4, and rev-vdW-DF2 in 2 if every adsorbate crowds every other), and wrongly in 3 of the 11 that didn't. It was off by 78 K (16%; +58 K) in 18 lowest reported temperatures of growth, against 47 K for guessing, and by 267 K (50%; +255 K) in 8 of decomposition, or 126 K (24%; +37 K) with graphite, against 86 K. Temperatures outside 50 to 650 °C count as those ends, and without graphite 9 of the 15 precursors didn't decompose below 650 °C. Most of the processes that grew the metal burn the ligands of Ru, Rh or Ir, and none confirms the model's growth from a chloride, or of a silicide or an aluminide. The model also missed our pass mark on published processes for Co, Cu, Ni, Pt, W and four nitrides, with no silicide or aluminide among them. They were listed beforehand, but the model was then changed after runs on closely related cycles, and a few weren't calculated. In rev-vdW-DF2 it grew the metal in 13 of 15 that did (7 if every adsorbate crowds every other, and 4 in RPBE), though two of those were only a Cu precursor's own decomposition. The count stayed at 13 until more of nitrogen's steps were added, which made it 14, but that came after these results had been seen, so the gain is no test. It grew the metal in just 2 of 12 more that had been set aside as poorer tests. It grew a conducting nitride in 2 of 10 that did, and only from 450 °C. Of 28 that gave an oxide, another nitride or nothing, it wrongly grew the conductor in 11 (4 with that crowding), and nothing in 14. With O₂ or O₃ as the only co-reactant, all 12 processes of Co, Cu, Ni and W really gave oxides, but it gave the metal in 7. It was off by a mean 122 K (23% of the absolute temperature; +89 K with its sign) in 11 lowest reported temperatures of growth, most of all on the nitrides, against 79 K for guessing their median. In 11 temperatures of decomposition, many only bounds and none on Cu or Ni, it was off by 264 K (51%; +264 K), or 135 K (26%; +84 K) with graphite, against 66 K. Those figures count as 650 °C the 2 that didn't grow below that, and the 7 that didn't decompose (1 with graphite)."], "members": [{"member": "CoSi(100)", "note": "Perhaps lower in RPBE. Any metal from the precursor by itself grows at this compound face's rates, though it would soon cover the face, so such growth may be false. The precursor's carbon has no sink in the model's main runs, so any that stays shuts the face, and limits the growth by assumption. A lack of deposition by the precursor alone, or a window's upper end, is therefore no sign that it's stable. In the other limit, if its carbon can also become graphite with no barrier, which may be too easy, the precursor alone first goes on depositing at 125 °C in rev-vdW-DF2. Only bare C atoms and chains become graphite, so any other fragments can jam the face, and delay that by over 100 K.", "rev-vdW-DF2": 398.0, "r²SCAN+rVV10": 398.0, "optB88-vdW": 398.0, "RPBE": 323.0}, {"member": "CoSi₂(110)", "note": "With shared crowding, 473 K. Any metal from the precursor by itself grows at this compound face's rates, though it would soon cover the face, so such growth may be false. The precursor's carbon has no sink in the model's main runs, so any that stays shuts the face, and limits the growth by assumption. A lack of deposition by the precursor alone, or a window's upper end, is therefore no sign that it's stable. In the other limit, if its carbon can also become graphite with no barrier, which may be too easy, the precursor alone first goes on depositing at 225 °C in rev-vdW-DF2. Only bare C atoms and chains become graphite, so any other fragments can jam the face, and delay that by over 100 K.", "rev-vdW-DF2": 498.0, "r²SCAN+rVV10": 448.0, "optB88-vdW": 448.0, "RPBE": 648.0}, {"member": "CoSi₂(111)", "note": "Any metal from the precursor by itself grows at this compound face's rates, though it would soon cover the face, so such growth may be false. The precursor's carbon has no sink in the model's main runs, so any that stays shuts the face, and limits the growth by assumption. A lack of deposition by the precursor alone, or a window's upper end, is therefore no sign that it's stable. In the other limit, if its carbon can also become graphite with no barrier, which may be too easy, the precursor alone first goes on depositing at 275 °C in rev-vdW-DF2. Only bare C atoms and chains become graphite, so any other fragments can jam the face, and delay that by over 100 K.", "rev-vdW-DF2": 548.0, "r²SCAN+rVV10": 473.0, "optB88-vdW": 548.0, "RPBE": 548.0}], "agreement": {"margin": 25.0, "all methods but RPBE": {"on_each_member's_sign": {"agree": 3, "disagree": 0}, "on_each_pair's_order": {"agree": 2, "disagree": 0, "too_close_to_tell": 1}}, "all methods": {"on_each_member's_sign": {"agree": 3, "disagree": 0}, "on_each_pair's_order": {"agree": 2, "disagree": 1}}, "r²SCAN+rVV10 against rev-vdW-DF2": {"on_each_member's_sign": {"agree": 3, "disagree": 0}, "on_each_pair's_order": {"agree": 2, "disagree": 0, "too_close_to_tell": 1}, "mean_difference": -41.7, "mean_absolute_difference_as_percent_of_the_mean_size": 8.7, "mean_absolute_difference_in_changes_between_members_as_percent_of_their_mean_size": 50.0}, "optB88-vdW against rev-vdW-DF2": {"on_each_member's_sign": {"agree": 3, "disagree": 0}, "on_each_pair's_order": {"agree": 3, "disagree": 0}, "mean_difference": -16.7, "mean_absolute_difference_as_percent_of_the_mean_size": 3.5, "mean_absolute_difference_in_changes_between_members_as_percent_of_their_mean_size": 33.3}, "RPBE against rev-vdW-DF2": {"on_each_member's_sign": {"agree": 3, "disagree": 0}, "on_each_pair's_order": {"agree": 2, "disagree": 1}, "mean_difference": 25.0, "mean_absolute_difference_as_percent_of_the_mean_size": 15.6, "mean_absolute_difference_in_changes_between_members_as_percent_of_their_mean_size": 150.0}}}, {"quantity": "the width of the film's window of self-limited growth up to 400 °C, in K (25 for each temperature in it)", "methods_and_checks": ["Our own mean-field simulations of thermal ALD on one face of the film, every 25 °C from 50 to 650 °C, with rate constants from plane-wave DFT: rev-vdW-DF2's structures and vibrations, and each functional's single points. Doses are 10 Pa of the precursor for 2 s and 100 Pa of each co-reactant for 10 s. optB88-vdW is close kin to rev-vdW-DF2, and RPBE has no dispersion, which can give a molecule a false barrier to landing. The model has only the film's own surface and buries free carbon only where a quantity says so, so it can miss the decomposition that ends a real window. It assumes that by-products never return, so that an uphill cycle can run, that a dose of Si or B limits itself, and that just one layer of a compound film can react in a cycle, and mixes freely. It also assumes that H and a co-reactant's own species don't crowd the precursor's, though in DFT's layers they do. Many windows rest on that, so a note gives rev-vdW-DF2's value with shared crowding where it differs. Each cycle has its own list of steps, whose choice can change a carbon-bearing precursor's growth hundreds of times, and decide whether there is any. A full layer can jam, since a step's products need their whole size in it, which can give a false lack of growth. Growth can be very sensitive to those sizes: making one residue 7% smaller cut one cycle's a hundredfold, and giving fragments that differ only in H their own sizes, in place of one, moved some onsets by over 200 K, in several functionals alike. Growth counts as the film's where it's near its composition, the precursor doesn't go on depositing with its residues, and no one foreign solid stays favoured, with over one atom a nm² of its foreign elements on the face, through all the doses (in unlimited growth, the precursor's) of the last cycle, or of most of the last ones where they swing. One usually is after some dose, so a real film may be impure. Growth doesn't count as self-limited where a longer dose of the precursor, or of a co-reactant with Al or Zn, was found to raise the deposit steeply, to several layers. All four functionals put every checked deposition from a halide, a carbonyl or RuO4 too far uphill, by about half of its enthalpy's mean size, so a lack of growth, or etching, may be false even where they agree. This model missed our pass mark against published processes (70% of each outcome right, and temperatures within 50 K, better than guessing their median and 75% in order). So did an earlier version, whose cases guided its changes. It ran at its own doses, on flat faces, and is fitted to no case, but wasn't built blind to any. Growth counted, self-limited or not, at any temperature that the paper tried, unless one foreign solid stayed favoured. The figures are rev-vdW-DF2's. Its new cases are too few for a pass. Of 6 processes that grew the metal, it grew it in 3, but all of those are just old cases with one more dose. In 6 that grew an oxide or a nitride, it grew no metal, but nothing else either. For 7 precursors, its temperatures of decomposition were a mean 219 K from the published ones (42% of the absolute temperature; +162 K with its sign), or 120 K (23%; +40 K) if their carbon can become graphite, against 85 K for guessing their median. Many of the published ones are only upper bounds, and one is disputed. On the old cases, which are no test of the changes, it grew the metal in 19 of the 24 that did (RPBE in 4, and rev-vdW-DF2 in 2 if every adsorbate crowds every other), and wrongly in 3 of the 11 that didn't. It was off by 78 K (16%; +58 K) in 18 lowest reported temperatures of growth, against 47 K for guessing, and by 267 K (50%; +255 K) in 8 of decomposition, or 126 K (24%; +37 K) with graphite, against 86 K. Temperatures outside 50 to 650 °C count as those ends, and without graphite 9 of the 15 precursors didn't decompose below 650 °C. Most of the processes that grew the metal burn the ligands of Ru, Rh or Ir, and none confirms the model's growth from a chloride, or of a silicide or an aluminide. The model also missed our pass mark on published processes for Co, Cu, Ni, Pt, W and four nitrides, with no silicide or aluminide among them. They were listed beforehand, but the model was then changed after runs on closely related cycles, and a few weren't calculated. In rev-vdW-DF2 it grew the metal in 13 of 15 that did (7 if every adsorbate crowds every other, and 4 in RPBE), though two of those were only a Cu precursor's own decomposition. The count stayed at 13 until more of nitrogen's steps were added, which made it 14, but that came after these results had been seen, so the gain is no test. It grew the metal in just 2 of 12 more that had been set aside as poorer tests. It grew a conducting nitride in 2 of 10 that did, and only from 450 °C. Of 28 that gave an oxide, another nitride or nothing, it wrongly grew the conductor in 11 (4 with that crowding), and nothing in 14. With O₂ or O₃ as the only co-reactant, all 12 processes of Co, Cu, Ni and W really gave oxides, but it gave the metal in 7. It was off by a mean 122 K (23% of the absolute temperature; +89 K with its sign) in 11 lowest reported temperatures of growth, most of all on the nitrides, against 79 K for guessing their median. In 11 temperatures of decomposition, many only bounds and none on Cu or Ni, it was off by 264 K (51%; +264 K), or 135 K (26%; +84 K) with graphite, against 66 K. Those figures count as 650 °C the 2 that didn't grow below that, and the 7 that didn't decompose (1 with graphite)."], "members": [{"member": "CoSi(100)", "note": "Any metal from the precursor by itself grows at this compound face's rates, though it would soon cover the face, so such growth may be false. The precursor's carbon has no sink in the model's main runs, so any that stays shuts the face, and limits the growth by assumption. A lack of deposition by the precursor alone, or a window's upper end, is therefore no sign that it's stable. In the other limit, if its carbon can also become graphite with no barrier, which may be too easy, the precursor alone first goes on depositing at 125 °C in rev-vdW-DF2. Only bare C atoms and chains become graphite, so any other fragments can jam the face, and delay that by over 100 K.", "rev-vdW-DF2": 0.0, "r²SCAN+rVV10": 0.0, "optB88-vdW": 0.0, "RPBE": 0.0}, {"member": "CoSi₂(110)", "note": "Any metal from the precursor by itself grows at this compound face's rates, though it would soon cover the face, so such growth may be false. The precursor's carbon has no sink in the model's main runs, so any that stays shuts the face, and limits the growth by assumption. A lack of deposition by the precursor alone, or a window's upper end, is therefore no sign that it's stable. In the other limit, if its carbon can also become graphite with no barrier, which may be too easy, the precursor alone first goes on depositing at 225 °C in rev-vdW-DF2. Only bare C atoms and chains become graphite, so any other fragments can jam the face, and delay that by over 100 K.", "rev-vdW-DF2": 0.0, "r²SCAN+rVV10": 0.0, "optB88-vdW": 0.0, "RPBE": 0.0}, {"member": "CoSi₂(111)", "note": "Any metal from the precursor by itself grows at this compound face's rates, though it would soon cover the face, so such growth may be false. The precursor's carbon has no sink in the model's main runs, so any that stays shuts the face, and limits the growth by assumption. A lack of deposition by the precursor alone, or a window's upper end, is therefore no sign that it's stable. In the other limit, if its carbon can also become graphite with no barrier, which may be too easy, the precursor alone first goes on depositing at 275 °C in rev-vdW-DF2. Only bare C atoms and chains become graphite, so any other fragments can jam the face, and delay that by over 100 K.", "rev-vdW-DF2": 0.0, "r²SCAN+rVV10": 0.0, "optB88-vdW": 0.0, "RPBE": 0.0}], "agreement": {"margin": 25.0, "all methods but RPBE": {"on_each_member's_sign": {"agree": 0, "disagree": 0, "too_close_to_tell": 3}, "on_each_pair's_order": {"agree": 0, "disagree": 0, "too_close_to_tell": 3}}, "all methods": {"on_each_member's_sign": {"agree": 0, "disagree": 0, "too_close_to_tell": 3}, "on_each_pair's_order": {"agree": 0, "disagree": 0, "too_close_to_tell": 3}}, "r²SCAN+rVV10 against rev-vdW-DF2": {"on_each_member's_sign": {"agree": 0, "disagree": 0, "too_close_to_tell": 3}, "on_each_pair's_order": {"agree": 0, "disagree": 0, "too_close_to_tell": 3}, "mean_difference": 0.0, "mean_absolute_difference_as_percent_of_the_mean_size": null, "mean_absolute_difference_in_changes_between_members_as_percent_of_their_mean_size": null}, "optB88-vdW against rev-vdW-DF2": {"on_each_member's_sign": {"agree": 0, "disagree": 0, "too_close_to_tell": 3}, "on_each_pair's_order": {"agree": 0, "disagree": 0, "too_close_to_tell": 3}, "mean_difference": 0.0, "mean_absolute_difference_as_percent_of_the_mean_size": null, "mean_absolute_difference_in_changes_between_members_as_percent_of_their_mean_size": null}, "RPBE against rev-vdW-DF2": {"on_each_member's_sign": {"agree": 0, "disagree": 0, "too_close_to_tell": 3}, "on_each_pair's_order": {"agree": 0, "disagree": 0, "too_close_to_tell": 3}, "mean_difference": 0.0, "mean_absolute_difference_as_percent_of_the_mean_size": null, "mean_absolute_difference_in_changes_between_members_as_percent_of_their_mean_size": null}}}]}